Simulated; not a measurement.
{"property": "local vibrational modes of a defect", "host": "β-Si₃N₄", "formula": "Si3N4", "defect": "Mg on a site of Si paired with a vacancy of N", "symbol": "Mg_Si–v_N", "charge": "-1", "space_group_of_the_host": "P6_3/m", "series": ["Local modes of Mg on a site of Si paired with another defect, in β-Si₃N₄", "Local modes of Mg_Si–v_N in β-Si₃N₄, by charge", "Local modes of Mg_Si–v_N(-1) across hosts"], "method": "Every value is calculated by DFT, and not measured, in the plane-wave PAW program VASP 6.6.1, and is in the meta-GGA r²SCAN unless it's under another method's name. The cell has 84 sites, on the lattice of r²SCAN in our DFT code, with one mean-value k-point, a cutoff of 500 eV and the PAW files Mg, N_GW_new and Si. Its charge has a uniform background, and its forces no correction for that. Each run began with a rough one in PBEsol, from neutral atoms, whose mismatch in charge can set off a BRMIX warning there. The form and spin that it starts from were the lowest at this charge in HSE06, in a search of many sites, shapes and spins in our DFT code, on an earlier build, in which this charge is stable for some Fermi levels. That leaves out states whose carrier spreads into the host's bands. Such a search misses a lower form in about 4% of cases. r²SCAN relaxed that start, and moved the light atom (Mg#1) by ±0.02 Å along three axes. The other force constants began as the perfect supercell's in r²SCAN, with guessed springs for new bonds. Those that a local mode needs were then calculated, by further moves along it, until at least 95% of it lay along calculated moves. That analysis is by our own code. To compare methods, the screened hybrid HSE06 and the GGAs PBEsol and RPBE were each set to relax the defect in that cell, and to move it there along the highest of those modes, up to three (only the highest of a degenerate set), allowing for a small change in their shape. All keep that one lattice. Each method's own would change its values. There is no dispersion term, spin–orbit coupling, temperature or zero-point expansion of the lattice.", "lab_check": "For modes of heavier atoms, r²SCAN passed a check against 45 measured lines in semiconductors, with none in an oxide. It found no mode for one. Its harmonic values of the rest were 2.0% off on average and 9% at worst, and its changes between defects in one host were 8% off, with the right sign in 269 of the 270 that were over 3%. HSE06 was about 2% off, and PBEsol and RPBE 3 to 4% too low. Over both H and heavier atoms, 45 isotope shifts were 4.6% off. Most of the measured lines were read in abstracts, reviews and tables, and no mode in a gap of the host's bands was among them.", "known_error": "In 95 defects in oxides, nitrides and other crystals with wide gaps, a cell of about twice this size changed local modes by 0.5% on average and 2.6% at most, but for one that relaxed otherwise. A 2×2×2 k-mesh changed those of about 120 defects by 0.2% on average and 3% at most. Harder PAW files at 950 eV changed 115 defects' modes by 0.5% on average and 7% at most. Moving every atom changed three defects' by at most 0.2%. A mode near a band's edge can count as local in one cell and not in another, and one can be missed if it's weakly localised, above all in a gap, or if it lies mostly on a displaced neighbour. Under 1,000 cm⁻¹ HSE06's values, which come from its forces, are now and then rough. ", "definitions": "A local mode here lies outside the perfect crystal's phonon bands (over 1% above their top, or in a gap and 2.5% clear of them), and has at least 30% of its kinetic energy on the light atoms and their neighbours. The defect's other atoms may have modes of their own, which are given apart, and only where they were calculated and lie over 2% above the bands. The point group is that of the atoms within about 3 Å of the defect, to 0.05 Å. Modes that it makes degenerate are given as one, at their mean, since the cell's shape and its k-points can split them, and can lower the point group too. Wavenumbers are harmonic unless they're called anharmonic, and are for each element's commonest isotope. Whether a mode shows in infrared absorption or Raman scattering isn't calculated. A light atom's force constants and own wavenumbers are with every other atom held, along its three principal axes, and aren't lines of a spectrum. Its quartiles are those of the wavenumbers among which its kinetic energy along that axis is shared once all atoms move. Inside the host's bands these are rough, since they rest mostly on the perfect crystal's force constants, and are no sharp lines. A small v is a vacancy.", "structure_in_r²SCAN": {"shape": "One Mg lies on a 4-fold site of Si, with 3 N at 1.94 to 1.96 Å. A 3-fold site of N is empty, 1.61 Å from the Mg.", "point_group": "Cs", "atoms_Å": {"Mg#1": "0.000 0.000 0.000", "N#2": "-0.120 1.053 -1.624", "N#3": "-0.106 1.044 1.631", "N#4": "-1.607 -1.115 0.005"}, "largest_force_left_eV/Å": 0.003}, "electrons_in_r²SCAN": {"net_spin_μB": 0, "least_gap_within_one_spin_at_the_k_point_eV": 3.53, "energies_of_other_net_spins_above_it_unrelaxed_eV": {"2 μB": 3.21}}, "top_of_the_host's_phonon_bands_in_r²SCAN": "1121 cm⁻¹, from the force constants of a perfect cell of 168 sites. Those lack the long-range field of the longest longitudinal optical waves, which may lie higher, or in a gap. Without that field a gap among the optical bands can also close, and a mode in it then isn't listed.", "local_modes": [{"r²SCAN_wavenumber_cm⁻¹": 1196, "degeneracy": 1, "lies": "7% above the host's phonon bands", "motion": "It's mostly a motion of other atoms, with under a tenth of its kinetic energy on Mg#1.", "shares_of_its_kinetic_energy": {"N#2": 0.42, "N#3": 0.31}, "moves_for_a_longest_of_1": {"N#2": "-0.05 0.88 0.47", "N#3": "-0.04 0.75 -0.40"}, "by_method_cm⁻¹": {"r²SCAN": 1196, "HSE06": 1203, "PBEsol": 1180, "RPBE": 1188}, "methods'_range_as_%_of_their_mean": 1.9}, {"r²SCAN_wavenumber_cm⁻¹": 1179, "degeneracy": 1, "lies": "5% above the host's phonon bands, but so near them that the longest longitudinal optical waves, which the cell lacks, may reach it", "motion": "It's mostly a motion of other atoms, with under a tenth of its kinetic energy on Mg#1.", "shares_of_its_kinetic_energy": {"N#3": 0.41, "N#2": 0.29, "N#4": 0.02}, "moves_for_a_longest_of_1": {"N#2": "0.04 -0.75 -0.38", "N#3": "-0.05 0.89 -0.46", "N#4": "0.01 0.00 -0.24"}, "by_method_cm⁻¹": {"r²SCAN": 1179, "HSE06": 1185, "PBEsol": 1163, "RPBE": 1172}, "methods'_range_as_%_of_their_mean": 1.8}], "light_atoms_in_r²SCAN": [{"atom": "Mg#1", "neighbours_Å": {"N#2": 1.939, "N#3": 1.94, "N#4": 1.956}, "principal_axes": [{"axis": "0.01 -0.01 1.00", "force_constant_eV/Å²": 20.3, "own_wavenumber_cm⁻¹": 480, "quartiles_cm⁻¹": [280, 400, 620]}, {"axis": "0.51 0.86 0.00", "force_constant_eV/Å²": 15.8, "own_wavenumber_cm⁻¹": 423, "quartiles_cm⁻¹": [250, 340, 510]}, {"axis": "0.86 -0.51 -0.01", "force_constant_eV/Å²": 7.46, "own_wavenumber_cm⁻¹": 291, "quartiles_cm⁻¹": [180, 210, 290]}]}], "bonds_by_method_Å": {"mean from Mg#1 to N#2, N#3 and N#4": {"r²SCAN": 1.945, "HSE06": 1.946, "PBEsol": 1.945, "RPBE": 1.948}}, "host_crystal": {"primitive_cell_Å": ["0.0000 0.0000 -2.9061", "3.8027 -6.5865 0.0000", "-7.6055 0.0000 0.0000"], "supercell_matrices": {"84 sites": [[2, 1, 0], [2, -1, -1], [-2, 0, -1]]}}, "run_times": ["r²SCAN relaxation, force constants and local modes, in VASP, in the small cell (83 atoms): 2,766 s on 16 vCPUs (AMD EPYC).", "HSE06 relaxation and displacements, in VASP, in the small cell (83 atoms): 1,060 s on 16 vCPUs (AMD EPYC).", "PBEsol relaxation and displacements, in VASP, in the small cell (83 atoms): 192 s on 16 vCPUs (Intel Xeon).", "RPBE relaxation and displacements, in VASP, in the small cell (83 atoms): 347 s on 16 vCPUs (AMD EPYC).", "r²SCAN single point at another spin, in VASP, in the small cell (83 atoms): 127 s on 16 vCPUs (AMD EPYC)."]}